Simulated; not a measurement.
{"series": "The Σ3 (11-1)/(-1-15)[1-10] asymmetric tilt boundary in diamond crystals", "what_changes": "the crystal", "about": "These values are gathered from the members' own records, and the series may have further members that aren't given here. A pair of members is compared in the methods that have both. The methods disagree on it if two put it in opposite orders, each by more than any stated margin, and it's otherwise too close to tell if one is within that margin. Signs are counted likewise. A percentage is null where the mean size is within the margin. Agreement between methods doesn't show that they're right.", "quantities": [{"quantity": "the boundary's energy, in J/m²", "methods_and_checks": [{"for": ["C", "Si"], "about": "DFT at 0 K in the DFT code, on the lowest form that a search with potentials found, but for any that was set aside. r²SCAN relaxed it, and HSE06 and PBEsol are single points, scaled to their own bulk volumes. The parted faces keep the boundary's repeat, with no larger reconstruction, and may keep part of the boundary. A larger repeat or a further search may find a weaker cut. Our energies of semiconductors' boundaries have no lab check, as we found no usable measurement in Si or Ge."}, {"for": ["Ge"], "about": "DFT at 0 K in the DFT code, on the lowest form that a search with potentials found, but for any that was set aside. r²SCAN relaxed it, and HSE06 and PBEsol are single points, scaled to their own bulk volumes. The parted faces keep the boundary's repeat, or a small multiple of it, with no larger reconstruction, and may keep part of the boundary. A larger repeat or a further search may find a weaker cut. Our energies of semiconductors' boundaries have no lab check, as we found no usable measurement in Si or Ge."}], "members": [{"member": "C", "note": "Few or none of the search's random starts led straight to this form, so a lower one may well exist.", "r²SCAN": 3.313, "HSE06": 3.501, "PBEsol": 3.355}, {"member": "Ge", "note": "The grains are distorted even in their middles (an atom's neighbours lie up to 0.13 Å from their places), so the two boundaries interact. ", "r²SCAN": 0.624, "HSE06": 0.616, "PBEsol": 0.523}, {"member": "Si", "note": "Few or none of the search's random starts led straight to this form, so a lower one may well exist.", "r²SCAN": 0.721, "HSE06": 0.697, "PBEsol": 0.618}], "agreement": {"margin": 0.02, "all methods": {"on_each_member's_sign": {"agree": 3, "disagree": 0}, "on_each_pair's_order": {"agree": 3, "disagree": 0}}, "HSE06 against r²SCAN": {"on_each_member's_sign": {"agree": 3, "disagree": 0}, "on_each_pair's_order": {"agree": 3, "disagree": 0}, "mean_difference": 0.052, "mean_absolute_difference_as_percent_of_the_mean_size": 4.7, "mean_absolute_difference_in_changes_between_members_as_percent_of_their_mean_size": 7.9}, "PBEsol against r²SCAN": {"on_each_member's_sign": {"agree": 3, "disagree": 0}, "on_each_pair's_order": {"agree": 3, "disagree": 0}, "mean_difference": -0.054, "mean_absolute_difference_as_percent_of_the_mean_size": 5.3, "mean_absolute_difference_in_changes_between_members_as_percent_of_their_mean_size": 5.4}}}, {"quantity": "the work of separation, in J/m²", "methods_and_checks": [{"for": ["C", "Si"], "about": "DFT at 0 K in the DFT code, on the lowest form that a search with potentials found, but for any that was set aside. r²SCAN relaxed it, and HSE06 and PBEsol are single points, scaled to their own bulk volumes. The parted faces keep the boundary's repeat, with no larger reconstruction, and may keep part of the boundary. A larger repeat or a further search may find a weaker cut. Our energies of semiconductors' boundaries have no lab check, as we found no usable measurement in Si or Ge."}, {"for": ["Ge"], "about": "DFT at 0 K in the DFT code, on the lowest form that a search with potentials found, but for any that was set aside. r²SCAN relaxed it, and HSE06 and PBEsol are single points, scaled to their own bulk volumes. The parted faces keep the boundary's repeat, or a small multiple of it, with no larger reconstruction, and may keep part of the boundary. A larger repeat or a further search may find a weaker cut. Our energies of semiconductors' boundaries have no lab check, as we found no usable measurement in Si or Ge."}], "members": [{"member": "C", "note": "Few or none of the search's random starts led straight to this form, so a lower one may well exist.", "r²SCAN": 7.33, "HSE06": 7.9, "PBEsol": 7.55}, {"member": "Ge", "note": "The grains are distorted even in their middles (an atom's neighbours lie up to 0.13 Å from their places), so the two boundaries interact. ", "r²SCAN": 1.72, "HSE06": 1.68, "PBEsol": 1.57}, {"member": "Si", "note": "Few or none of the search's random starts led straight to this form, so a lower one may well exist.", "r²SCAN": 2.5, "HSE06": 2.55, "PBEsol": 2.35}], "agreement": {"margin": 0.04, "all methods": {"on_each_member's_sign": {"agree": 3, "disagree": 0}, "on_each_pair's_order": {"agree": 3, "disagree": 0}}, "HSE06 against r²SCAN": {"on_each_member's_sign": {"agree": 3, "disagree": 0}, "on_each_pair's_order": {"agree": 3, "disagree": 0}, "mean_difference": 0.193, "mean_absolute_difference_as_percent_of_the_mean_size": 5.7, "mean_absolute_difference_in_changes_between_members_as_percent_of_their_mean_size": 10.9}, "PBEsol against r²SCAN": {"on_each_member's_sign": {"agree": 3, "disagree": 0}, "on_each_pair's_order": {"agree": 3, "disagree": 0}, "mean_difference": -0.0267, "mean_absolute_difference_as_percent_of_the_mean_size": 4.5, "mean_absolute_difference_in_changes_between_members_as_percent_of_their_mean_size": 6.6}}}, {"quantity": "the excess volume, in Å³/Å²", "methods_and_checks": [{"for": ["C", "Si"], "about": "DFT at 0 K in the DFT code, on the lowest form that a search with potentials found, but for any that was set aside. r²SCAN relaxed it, and HSE06 and PBEsol are single points, scaled to their own bulk volumes. The parted faces keep the boundary's repeat, with no larger reconstruction, and may keep part of the boundary. A larger repeat or a further search may find a weaker cut. Our energies of semiconductors' boundaries have no lab check, as we found no usable measurement in Si or Ge."}, {"for": ["Ge"], "about": "DFT at 0 K in the DFT code, on the lowest form that a search with potentials found, but for any that was set aside. r²SCAN relaxed it, and HSE06 and PBEsol are single points, scaled to their own bulk volumes. The parted faces keep the boundary's repeat, or a small multiple of it, with no larger reconstruction, and may keep part of the boundary. A larger repeat or a further search may find a weaker cut. Our energies of semiconductors' boundaries have no lab check, as we found no usable measurement in Si or Ge."}], "members": [{"member": "C", "note": "Few or none of the search's random starts led straight to this form, so a lower one may well exist.", "r²SCAN": 0.29}, {"member": "Ge", "note": "The grains are distorted even in their middles (an atom's neighbours lie up to 0.13 Å from their places), so the two boundaries interact. ", "r²SCAN": 0.18}, {"member": "Si", "note": "Few or none of the search's random starts led straight to this form, so a lower one may well exist.", "r²SCAN": 0.37}]}]}